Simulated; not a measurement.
{"formula": "P2TeSe6", "space_group": "R3", "property": "dielectric response", "method": {"name": "r²SCAN perturbation theory for the field, and r²SCAN+rVV10 finite displacements for the vibrations, at 0 K", "program": "dft", "known_error": "In our tests against measurements, in r²SCAN, electronic permittivities of main-group and closed-shell compounds were typically 4% too high (65 crystals), and static ones from 20 to 40 were 16% off (20, mostly measured at room temperature)."}, "notes": ["The indices and the reflectance, at normal incidence, hold well below the gap and above the vibrations, and the polarisability is by Clausius and Mossotti's relation. A single permittivity is a mean over directions, and the single index and the reflectance follow from the mean electronic permittivity. The principal indices are listed lowest first, and the birefringence is their spread.", "Tensors have x along a and y in the plane of a and b, and a Born tensor is that of the atom at its site's listed position, with a row for each direction of the field. An element's sites are numbered in the structure's order.", "The listed frequencies are harmonic, at Γ and transverse, with each degenerate set given once. Stability away from Γ wasn't calculated.", "The static permittivity is for a cell that keeps its shape, so it leaves out any part from a piezoelectric strain.", "The values leave out spin–orbit coupling.", "The remaining notes are on the crystal's structure and ground state.", "The gap in r²SCAN+rVV10 is typically 20 to 30% too narrow, by our tests.", "With spin–orbit coupling a gap in r²SCAN+rVV10 is usually too narrow, so it needn't be nearer the real one than the gap without."], "values": {"static_permittivity": 22.2, "electronic_permittivity": 10.3, "ionic_permittivity": 11.9, "refractive_index": 3.21, "principal_refractive_indices": [2.662, 3.448, 3.448], "birefringence": 0.787, "reflectance_below_the_gap": 0.275, "electronic_polarisability_Å3_per_formula_unit": 43.6, "static_permittivity_tensor": [[29.1, 0, 0], [0, 29.1, 0], [0, 0, 8.35]], "electronic_permittivity_tensor": [[11.9, 0, 0], [0, 11.9, 0], [0, 0, 7.09]], "born_charges_e": [{"site": "P1", "mean": 1.85, "tensor": [[2.75, 2.66, 0], [-2.66, 2.75, 0], [0, 0, 0.05]]}, {"site": "P2", "mean": 2.07, "tensor": [[3.19, -2.62, 0], [2.62, 3.19, 0], [0, 0, -0.15]]}, {"site": "Te", "mean": 5.72, "tensor": [[6.97, -0.13, 0], [0.13, 6.97, 0], [0, 0, 3.23]]}, {"site": "Se1", "mean": -1.58, "tensor": [[-2.6, -0.57, -0.4], [-1.85, -1.72, -1.11], [-0.17, -0.41, -0.4]]}, {"site": "Se2", "mean": -1.64, "tensor": [[-3.08, -1.53, 1.17], [-0.31, -1.19, -0.21], [0.58, -0.08, -0.64]]}], "infrared_active_frequencies_cm-1": [48, 52, 75, 82, 107, 109, 116, 141, 142, 159, 195, 215, 302, 426, 439, 468], "permittivity_that_each_adds": [0.03, 2.03, 0.0, 0.72, 5.12, 0.27, 0.16, 2.65, 0.01, 0.04, 0.11, 0.0, 0.01, 0.6, 0.18, 0.0], "other_optical_frequencies_cm-1": [], "highest_polar_longitudinal_frequency_cm-1": 468}, "structure": {"cell": {"a": 6.466, "c": 20.009}, "sites": [["P", "3a", 0, 0, 0], ["P", "3a", 0, 0, 0.112], ["Te", "3a", 0, 0, 0.3881], ["Se", "9b", 0.0106, 0.6709, 0.8098], ["Se", "9b", 0.0183, 0.3342, 0.6357]], "relaxed_in": "r²SCAN+rVV10", "starting_structure": "a guess, made by putting other elements into another crystal's structure, and relaxing or resizing it with learned potentials"}, "ground_state": {"method": "r²SCAN+rVV10", "program": "dft", "energy_above_hull_meV_per_atom": 0, "magnetic_order": "none"}, "notes_on_the_results": {"notes": ["Of the 11.9 that the ions add to the mean permittivity, 5.12 comes from the vibration at 107 cm⁻¹ (kinetic energy 53% Se and 39% Te), 2.65 from that at 141 cm⁻¹ (83% Se and 14% Te) and 2.03 from that at 52 cm⁻¹ (99% Se). The polar vibrations' mean frequency, weighted by what each adds and taken over inverse squares, is 90 cm⁻¹.", "The lowest optical vibration's kinetic energy is 93% Se, and the highest one's 95% P."]}, "run_times": {"this_property": ["r²SCAN+rVV10 finite-difference Γ-point phonons with their ground state (9 atoms, 81 k-points): 98 s on 16 vCPUs (Intel Xeon).", "r²SCAN DFPT permittivity and Born charges with their ground state (9 atoms, 81 k-points, further k-points of its own for the field's response): 45 s on 16 vCPUs (AMD EPYC).", "Together these used 38 vCPU-minutes."]}}